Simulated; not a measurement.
{"formula": "Ba2AgF6", "space_group": "Cmce", "property": "Bader charges", "method": {"name": "r²SCAN, with Bader's analysis of the density", "program": "our DFT code", "known_error": "In our tests on over 100 crystals, our DFT code's and VASP's mean charges of an element differed by 0.01 e in the median, and by about 0.3 e at most, in perchlorates, where our DFT code's match a calculation with all the electrons."}, "notes": ["Sites are numbered by element in the order of the structure's list, and are given only where an element's atoms differ by 0.05 e or more.", "A Bader charge is not an oxidation state: in a salt it's usually smaller, and in an alloy it also counts how the atoms share the space.", "Our own script averages the atoms' charges, and gives any maximum of the density on a bond between two like atoms of a non-metal or metalloid to those atoms.", "The remaining notes are on the crystal's structure and ground state.", "r²SCAN can choose the wrong magnetic order, or give one to a crystal that really has none."], "caution": "The crystal's structure or ground state is in some doubt; see the notes after the results.", "structure": {"cell": {"a": 15.765, "b": 6.094, "c": 6.123}, "sites": [["Ag", "4a", 0, 0, 0], ["Ba", "8d", 0.344, 0, 0], ["F", "8d", 0.1311, 0, 0], ["F", "8e", 0.25, 0.2481, 0.25], ["F", "8f", 0, 0.1829, 0.6422]], "relaxed_in": "r²SCAN", "starting_structure": "a guess, made by putting other elements into another crystal's structure, and relaxing or resizing it with learned potentials"}, "values": {"mean_charges_e": {"Ag": 1.2, "Ba": 1.73, "F": -0.78}, "charges_of_unlike_sites_e": {"F1": -0.74, "F2": -0.84, "F3": -0.76}, "mean_basin_volumes_Å3": {"Ag": 14.9, "Ba": 23.9, "F": 14.1}}, "ground_state": {"method": "r²SCAN", "program": "our DFT code", "energy_above_hull_meV_per_atom": 14, "magnetic_order": "ferromagnetic", "kind_of_order_is_decided_in_this_method": false}, "notes_on_the_results": {"notes": ["The remaining notes are on the crystal's structure and ground state.", "The magnetic order is undecided, since the lowest states are too close to rank with confidence.", "Without a U, the gap in r²SCAN of a compound with moments on an open d shell can be several times too narrow."]}, "run_times": {"this_property": ["Our DFT code, r²SCAN single point with Bader charges (18 atoms, 288 k-points, spin-polarised): 37 s on 16 vCPUs (AMD EPYC)."]}}